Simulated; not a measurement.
{"formula": "Fr4USe4", "space_group": "I-42m", "property": "effective masses", "method": {"name": "r²SCAN+rVV10 without spin–orbit coupling or phonons, as the bare bands' conductivity masses, averaged over each edge's carriers at 300 K", "program": "The DFT code and BoltzTraP2 26.3.1"}, "notes": ["A carrier's mass is the harmonic mean over directions.", "The distance to the next band is the least at one k-point, among the states within 0.1 eV of the edge.", "The masses are averaged over magnetic domains.", "A density-of-states mass is that of one band with both spins which would hold as many carriers.", "The moments are held in their order, which a real crystal may have lost at 300 K. Another order, even of nearly the same energy, can halve or double a heavy mass.", "Values are capped at 50 mₑ. A heavier mass is only rough, and the interpolation's noise can make it far too light.", "In reality an actinide's 5f bands are much changed by spin–orbit coupling and by correlation, which are left out, so the figures for any edge that is made of them are only a rough guide.", "Coordinates of k are in the reciprocal axes of the conventional cell.", "The remaining notes are on the crystal's structure and ground state.", "Nearly all the compounds of Fr from which the hull is built are copies of like elements' compounds, so a missing competing phase is likelier than usual.", "A partly filled 5f shell has several states in r²SCAN, and a calculation can end in one that is up to 0.1 eV per atom above the lowest, with another gap and another ranking of the magnetic orders.", "The ground state's moments on uranium are the spins alone, without the orbital moments that spin–orbit coupling brings. The real moments on uranium, and their order, may be quite different, or they may vanish.", "r²SCAN puts the filled 5f levels of uranium too high and the empty ones too low, so the real gap may be much wider than r²SCAN's.", "With spin–orbit coupling a gap in r²SCAN+rVV10 is usually too narrow, so it needn't be nearer the real one than the gap without.", "r²SCAN+rVV10 can choose the wrong magnetic order, or give one to a crystal that really has none."], "caution": "Some of these results are doubtful; see the notes after them.", "structure": {"cell": {"a": 7.451, "c": 14.818}, "sites": [["Fr", "8i", 0.1953, 0.1953, 0.3559], ["U", "2a", 0, 0, 0], ["Se", "8i", 0.205, 0.205, 0.1081]], "relaxed_in": "r²SCAN+rVV10", "starting_structure": "a guess, made by putting other elements into another crystal's structure, with its cell estimated from like compounds, by learned potentials and a fit to DFT's volumes"}, "values": {"electron_mass_mₑ": "over 50", "electron_masses_by_direction_mₑ": {"in the ab plane": "over 50", "along c": "over 50"}, "electron_density_of_states_mass_mₑ": 15, "effective_density_of_conduction_states_at_300_K_per_cm3": 1.4e+21, "conduction_bottom_at": "zone-boundary point k = (0.5, 0.5, 0)", "distance_to_the_next_conduction_band_of_its_spin_eV": 0.12, "distance_to_the_conduction_bottom_of_the_other_spin_eV": 0.9, "hole_mass_mₑ": 28, "hole_masses_by_direction_mₑ": {"in the ab plane": 19, "along c": "over 50"}, "hole_density_of_states_mass_mₑ": 15, "effective_density_of_valence_states_at_300_K_per_cm3": 1.4e+21, "valence_top_at": "near k = (0.1, 0.05, 1)", "distance_to_the_next_valence_band_of_its_spin_eV": 0.0, "distance_to_the_valence_top_of_the_other_spin_eV": 0.67}, "ground_state": {"method": "r²SCAN+rVV10", "program": "dft", "energy_above_hull_meV_per_atom": 48, "magnetic_order": "ferromagnetic", "kind_of_order_is_decided_in_this_method": false}, "notes_on_the_results": {"notes": ["Electrons, whose edge lies at the zone-boundary point k = (0.5, 0.5, 0): 72 mₑ in the ab plane and 230 along c, with a harmonic mean of 94. Their density-of-states mass, that of one band with both spins which would hold as many carriers as all their valleys do, is 14.7 mₑ. At the edge's own wavevector, the next band of its spin lies 0.19 eV higher. Among the states within 0.1 eV of the edge, that vertical distance falls to about 0.12 eV. The other spin's edge lies about 0.90 eV higher.", "Holes, whose edge lies at a point near k = (0.1, 0.05, 1): 19.4 mₑ in the ab plane and 380 along c, with a harmonic mean of 28.3. Their density-of-states mass, that of one band with both spins which would hold as many carriers as all their valleys do, is 14.6 mₑ. At the edge's own wavevector, the next band of its spin lies 0.03 eV lower. Among the states within 0.1 eV of the edge, that vertical distance falls to zero. The other spin's edge lies about 0.67 eV lower.", "HSE06 puts the conduction bottom near k = (0.25, 0.25, 0.5), so the electrons' masses may differ from these.", "HSE06 puts the valence top at zone-boundary point k = (0, 0, 1), so the holes' masses may differ from these.", "The gap of these bands, 0.95 eV, is well under HSE06's, 2.84, so their edges may be other states than the real ones, or have other shapes.", "The remaining notes are on the crystal's structure and ground state.", "The magnetic order is undecided, since the lowest states are too close to rank with confidence."], "on_the_method": {"known_error": "We have no test on magnets or on bands as narrow as its electrons' and holes', whose masses depend strongly on the functional, and whose real carriers often hop as small polarons."}}, "run_times": {"this_property": ["r²SCAN+rVV10 single point with band energies, 5 runs (9 atoms, 96 k-points, spin-polarised): from 64 s (bands at 1 k-point) to 5.8 min (bands at 320 k-points) on 16 vCPUs (Intel Xeon), summing to 17 min.", "BoltzTraP2, band interpolation and Boltzmann transport (9 atoms, 5 bands, 96 irreducible k-points): 3 s on 4 vCPUs (AMD EPYC).", "Together these used 4.4 vCPU-hours."]}}